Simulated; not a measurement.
{"property": "local vibrational modes of a defect", "host": "bixbyite Y₂O₃", "formula": "Y2O3", "defect": "Al on a site of Y paired with a vacancy of O", "symbol": "Al_Y–v_O", "charge": "-2", "space_group_of_the_host": "Ia-3", "series": ["Local modes of Al on a site of Y paired with another defect, in bixbyite Y₂O₃", "Local modes of Al_Y–v_O in bixbyite Y₂O₃, by charge", "Local modes of Al_Y–v_O(-2) across hosts"], "method": "Every value is calculated by DFT, and not measured, in the plane-wave PAW program VASP 6.6.1, and is in the meta-GGA r²SCAN unless it's under another method's name. The cell has 80 sites, on the lattice of r²SCAN in our DFT code, with one mean-value k-point, a cutoff of 500 eV and the PAW files Al, O_GW_new and Y_sv. Its charge has a uniform background, and its forces no correction for that. Each run began with a rough one in PBEsol, from neutral atoms, whose mismatch in charge can set off a BRMIX warning there. The form and spin that it starts from were the lowest at this charge in HSE06, in a search of many sites, shapes and spins in our DFT code, on an earlier build, in which this charge is stable for some Fermi levels. That leaves out states whose carrier spreads into the host's bands. Such a search misses a lower form in about 4% of cases. r²SCAN relaxed that start, and moved the light atom (Al#1) by ±0.02 Å along three axes. The other force constants began as the perfect supercell's in r²SCAN, with guessed springs for new bonds. Those that a local mode needs were then calculated, by further moves along it, until at least 95% of it lay along calculated moves. That analysis is by our own code. To compare methods, the screened hybrid HSE06 and the GGAs PBEsol and RPBE were each set to relax the defect in that cell, and to move it there along the highest of those modes, up to three (only the highest of a degenerate set), allowing for a small change in their shape. All keep that one lattice. Each method's own would change its values. There is no dispersion term, spin–orbit coupling, temperature or zero-point expansion of the lattice.", "lab_check": "For modes of heavier atoms, r²SCAN passed a check against 45 measured lines in semiconductors, with none in an oxide. It found no mode for one. Its harmonic values of the rest were 2.0% off on average and 9% at worst, and its changes between defects in one host were 8% off, with the right sign in 269 of the 270 that were over 3%. HSE06 was about 2% off, and PBEsol and RPBE 3 to 4% too low. Over both H and heavier atoms, 45 isotope shifts were 4.6% off. Most of the measured lines were read in abstracts, reviews and tables, and no mode in a gap of the host's bands was among them.", "known_error": "In 95 defects in oxides, nitrides and other crystals with wide gaps, a cell of about twice this size changed local modes by 0.5% on average and 2.6% at most, but for one that relaxed otherwise. A 2×2×2 k-mesh changed those of about 120 defects by 0.2% on average and 3% at most. Harder PAW files at 950 eV changed 115 defects' modes by 0.5% on average and 7% at most. Moving every atom changed three defects' by at most 0.2%. A mode near a band's edge can count as local in one cell and not in another, and one can be missed if it's weakly localised, above all in a gap, or if it lies mostly on a displaced neighbour. Under 1,000 cm⁻¹ HSE06's values, which come from its forces, are now and then rough. ", "definitions": "A local mode here lies outside the perfect crystal's phonon bands (over 1% above their top, or in a gap and 2.5% clear of them), and has at least 30% of its kinetic energy on the light atoms and their neighbours. The defect's other atoms may have modes of their own, which are given apart, and only where they were calculated and lie over 2% above the bands. The point group is that of the atoms within about 3 Å of the defect, to 0.05 Å. Modes that it makes degenerate are given as one, at their mean, since the cell's shape and its k-points can split them, and can lower the point group too. Wavenumbers are harmonic unless they're called anharmonic, and are for each element's commonest isotope. Whether a mode shows in infrared absorption or Raman scattering isn't calculated. A light atom's force constants and own wavenumbers are with every other atom held, along its three principal axes, and aren't lines of a spectrum. Its quartiles are those of the wavenumbers among which its kinetic energy along that axis is shared once all atoms move. Inside the host's bands these are rough, since they rest mostly on the perfect crystal's force constants, and are no sharp lines. A small v is a vacancy.", "structure_in_r²SCAN": {"shape": "One Al lies between the sites, with 2 O at 1.83 Å. A 6-fold site of Y is empty, 1.13 Å from the Al. A 4-fold site of O is empty, 2.10 Å from the Al. The two empty sites are 2.27 Å apart.", "point_group": "C1", "atoms_Å": {"Al#1": "0.000 0.000 0.000", "O#2": "0.732 1.586 -0.548", "O#3": "0.715 -0.319 1.655", "O#4": "-2.229 -1.075 1.958"}, "largest_force_left_eV/Å": 0.005}, "electrons_in_r²SCAN": {"net_spin_μB": 0, "least_gap_within_one_spin_at_the_k_point_eV": 1.06, "energies_of_other_net_spins_above_it_unrelaxed_eV": {"2 μB": 0.5}}, "top_of_the_host's_phonon_bands_in_r²SCAN": "619 cm⁻¹, from the force constants of a perfect cell of 160 sites. Those lack the long-range field of the longest longitudinal optical waves, which may lie higher, or in a gap. Without that field a gap among the optical bands can also close, and a mode in it then isn't listed.", "local_modes": [{"r²SCAN_wavenumber_cm⁻¹": 652, "degeneracy": 1, "lies": "5% above the host's phonon bands, but so near them that the longest longitudinal optical waves, which the cell lacks, may reach it", "motion": "It mainly stretches O#3–Al#1.", "shares_of_its_kinetic_energy": {"O#3": 0.31, "Al#1": 0.15, "O#4": 0.1, "O#2": 0.07}, "moves_for_a_longest_of_1": {"Al#1": "-0.06 0.26 -0.46", "O#2": "-0.14 -0.45 0.13", "O#3": "0.30 -0.08 0.95", "O#4": "0.25 0.18 0.48"}, "changes_of_bonds_with_those_moves": {"Al#1–O#2": -0.83, "Al#1–O#3": 1.48}, "isotopes_in_r²SCAN": [{"change": "¹⁸O in place of ¹⁶O at O#3", "wavenumber_cm⁻¹": 645, "shift_cm⁻¹": -7.1}], "by_method_cm⁻¹": {"r²SCAN": 652, "HSE06": 647, "PBEsol": 618, "RPBE": 631}, "methods'_range_as_%_of_their_mean": 5.3}, {"r²SCAN_wavenumber_cm⁻¹": 636, "degeneracy": 1, "lies": "3% above the host's phonon bands, but so near them that the longest longitudinal optical waves, which the cell lacks, may reach it", "motion": "It mainly stretches O#2–Al#1.", "shares_of_its_kinetic_energy": {"O#2": 0.44, "Al#1": 0.13, "O#3": 0.11, "O#4": 0.02}, "moves_for_a_longest_of_1": {"Al#1": "-0.20 -0.35 -0.06", "O#2": "0.35 0.92 -0.16", "O#3": "0.21 0.02 0.46", "O#4": "0.09 0.06 0.19"}, "changes_of_bonds_with_those_moves": {"Al#1–O#2": 1.36, "Al#1–O#3": 0.56}, "isotopes_in_r²SCAN": [{"change": "¹⁸O in place of ¹⁶O at O#2", "no_value": "It then mixes with other modes, or no longer counts as local."}], "by_method_cm⁻¹": {"r²SCAN": 636, "HSE06": 633, "PBEsol": 600, "RPBE": 613}, "methods'_range_as_%_of_their_mean": 5.7}], "light_atoms_in_r²SCAN": [{"atom": "Al#1", "neighbours_Å": {"O#2": 1.83, "O#3": 1.831}, "angle_between_them_°": 105, "principal_axes": [{"axis": "0.03 -0.67 0.74", "force_constant_eV/Å²": 17.4, "own_wavenumber_cm⁻¹": 419, "quartiles_cm⁻¹": [260, 320, 540]}, {"axis": "0.49 0.65 0.58", "force_constant_eV/Å²": 12.3, "own_wavenumber_cm⁻¹": 352, "quartiles_cm⁻¹": [230, 270, 390]}, {"axis": "0.87 -0.35 -0.35", "force_constant_eV/Å²": 7.29, "own_wavenumber_cm⁻¹": 271, "quartiles_cm⁻¹": [230, 270, 300]}]}], "bonds_by_method_Å": {"mean from Al#1 to O#2 and O#3": {"r²SCAN": 1.83, "HSE06": 1.835, "PBEsol": 1.853, "RPBE": 1.856}}, "host_crystal": {"primitive_cell_Å": ["5.3045 5.3045 5.3045", "5.3045 -5.3045 -5.3045", "-5.3045 5.3045 -5.3045"], "supercell_matrices": {"80 sites": [[1, 0, 1], [0, 1, 1], [-1, -1, 0]]}}, "run_times": ["r²SCAN relaxation, force constants and local modes, in VASP, in the small cell (79 atoms): 1,850 s on 16 vCPUs (Intel Xeon).", "HSE06 relaxation and displacements, in VASP, in the small cell (79 atoms): 2,497 s on 32 vCPUs (Intel Xeon).", "PBEsol relaxation and displacements, in VASP, in the small cell (79 atoms): 393 s on 16 vCPUs (Intel Xeon).", "RPBE relaxation and displacements, in VASP, in the small cell (79 atoms): 652 s on 16 vCPUs (Intel Xeon).", "r²SCAN single point at another spin, in VASP, in the small cell (79 atoms): 184 s on 16 vCPUs (AMD EPYC)."]}